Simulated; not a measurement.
{"series": "Selective deposition: TiCl₄ [titanium tetrachloride] on a layer of aniline on each surface", "what_changes": "the surface", "about": "These values are gathered from the members' own records, and the series may have further members that aren't given here. A pair of members is compared in the methods that have both. The methods disagree on it if two put it in opposite orders, each by more than any stated margin, and it's otherwise too close to tell if one is within that margin. Signs are counted likewise. A percentage is null where the mean size is within the margin. Agreement between methods doesn't show that they're right.", "quantities": [{"quantity": "the whole precursor's adsorption energy on the full layer, in eV", "methods_and_checks": ["Plane-wave PAW DFT on slabs in the DFT code. Learned potentials proposed the structures, r²SCAN+rVV10 converged them, and any other method is a single point on those. Energies have no zero-point terms. Each member has the fastest of its searched reactions, by transition-state theory at 250 °C and 10 Pa, so the sort can change along the series. A product can fall back until its by-product leaves, or until a further step uses it up, which is assumed to take a second. An H atom that splits off an arriving molecule on a metal is assumed not to return. The layer is one packing in a small periodic cell, on an ideal slab, and a missing molecule repeats in every cell. A real layer has a range of gaps, and boundaries and dirt, and can spread aside to make room. A co-reactant can also change it, as by hydrolysing a silane's remaining ligands. So these numbers don't say whether a real film grows. No barrier in a layer has been checked against a measurement. Forty cases on layers were searched again, from another seed and with twice the effort. In r²SCAN+rVV10, 76 bound states moved by 0.06 eV on average (5% of the binding), and three were lower by 0.2 to 0.9 eV. 126 reactions' tops moved by 0.15 eV (13% of their mean distance from the gas's level): 12 were lower by 0.2 to 1.3 eV, and 14 higher by 0.2 to 1.0. So the fastest rate at 250 °C moved over a hundredfold on 17 of 75 faces. Both searches share their potentials and their rules for sites, and can miss the same path. These are calculated steps on ideal slabs, and no forecast of whether or where a film grows, even where the methods agree. A rule that we built on such steps called 22 of 50 published cases of selective deposition rightly (44%), where always saying “no selectivity” gets 25."], "members": [{"member": "amorphous TiO₂ with 4.1 OH per nm²", "r²SCAN+rVV10": -1.87, "rev-vdW-DF2": -1.57, "optB88-vdW": -1.92, "HSE06-D3(BJ)": -2.25}, {"member": "bare Ru(0001)", "r²SCAN+rVV10": -2.79, "rev-vdW-DF2": -2.26, "optB88-vdW": -2.26}, {"member": "bare TiN(100)", "r²SCAN+rVV10": -0.43, "rev-vdW-DF2": -0.37, "optB88-vdW": -0.53}], "agreement": {"margin": 0.1, "all methods": {"on_each_member's_sign": {"agree": 3, "disagree": 0}, "on_each_pair's_order": {"agree": 3, "disagree": 0}}, "rev-vdW-DF2 against r²SCAN+rVV10": {"on_each_member's_sign": {"agree": 3, "disagree": 0}, "on_each_pair's_order": {"agree": 3, "disagree": 0}, "mean_difference": 0.297, "mean_absolute_difference_as_percent_of_the_mean_size": 17.5, "mean_absolute_difference_in_changes_between_members_as_percent_of_their_mean_size": 19.9}, "optB88-vdW against r²SCAN+rVV10": {"on_each_member's_sign": {"agree": 3, "disagree": 0}, "on_each_pair's_order": {"agree": 3, "disagree": 0}, "mean_difference": 0.127, "mean_absolute_difference_as_percent_of_the_mean_size": 13.4, "mean_absolute_difference_in_changes_between_members_as_percent_of_their_mean_size": 26.7}}}, {"quantity": "the energy of the fastest reaction's top on the full layer, from the reactants, in eV", "methods_and_checks": ["Plane-wave PAW DFT on slabs in the DFT code. Learned potentials proposed the structures, r²SCAN+rVV10 converged them, and any other method is a single point on those. Energies have no zero-point terms. Each member has the fastest of its searched reactions, by transition-state theory at 250 °C and 10 Pa, so the sort can change along the series. A product can fall back until its by-product leaves, or until a further step uses it up, which is assumed to take a second. An H atom that splits off an arriving molecule on a metal is assumed not to return. The layer is one packing in a small periodic cell, on an ideal slab, and a missing molecule repeats in every cell. A real layer has a range of gaps, and boundaries and dirt, and can spread aside to make room. A co-reactant can also change it, as by hydrolysing a silane's remaining ligands. So these numbers don't say whether a real film grows. No barrier in a layer has been checked against a measurement. Forty cases on layers were searched again, from another seed and with twice the effort. In r²SCAN+rVV10, 76 bound states moved by 0.06 eV on average (5% of the binding), and three were lower by 0.2 to 0.9 eV. 126 reactions' tops moved by 0.15 eV (13% of their mean distance from the gas's level): 12 were lower by 0.2 to 1.3 eV, and 14 higher by 0.2 to 1.0. So the fastest rate at 250 °C moved over a hundredfold on 17 of 75 faces. Both searches share their potentials and their rules for sites, and can miss the same path. These are calculated steps on ideal slabs, and no forecast of whether or where a film grows, even where the methods agree. A rule that we built on such steps called 22 of 50 published cases of selective deposition rightly (44%), where always saying “no selectivity” gets 25."], "members": [{"member": "amorphous TiO₂ with 4.1 OH per nm²", "note": "O–H* + TiCl₄ → O–TiCl₃* + HCl.", "r²SCAN+rVV10": -1.04, "rev-vdW-DF2": -0.84, "optB88-vdW": -1.2, "HSE06-D3(BJ)": -1.41}, {"member": "bare Ru(0001)", "note": "TiCl₄ → TiCl₃* + Cl*.", "r²SCAN+rVV10": -2.76, "rev-vdW-DF2": -2.21, "optB88-vdW": -2.2}, {"member": "bare TiN(100)", "note": "[C₆H₆N]* + TiCl₄ → Cl* + [C₆H₆N]TiCl₃, where the inhibitor's group is in square brackets. Its top is a constrained structure, and no saddle. The path was still rising at its top, so the true one may be higher, unless that rise was only the springs' strain.", "r²SCAN+rVV10": 1.87, "rev-vdW-DF2": 2.33, "optB88-vdW": 2.02}], "agreement": {"margin": 0.1, "all methods": {"on_each_member's_sign": {"agree": 3, "disagree": 0}, "on_each_pair's_order": {"agree": 3, "disagree": 0}}, "rev-vdW-DF2 against r²SCAN+rVV10": {"on_each_member's_sign": {"agree": 3, "disagree": 0}, "on_each_pair's_order": {"agree": 3, "disagree": 0}, "mean_difference": 0.403, "mean_absolute_difference_as_percent_of_the_mean_size": 21.3, "mean_absolute_difference_in_changes_between_members_as_percent_of_their_mean_size": 7.6}, "optB88-vdW against r²SCAN+rVV10": {"on_each_member's_sign": {"agree": 3, "disagree": 0}, "on_each_pair's_order": {"agree": 3, "disagree": 0}, "mean_difference": 0.183, "mean_absolute_difference_as_percent_of_the_mean_size": 15.3, "mean_absolute_difference_in_changes_between_members_as_percent_of_their_mean_size": 15.6}}}, {"quantity": "the whole precursor's adsorption energy on the layer with one molecule missing, in eV", "methods_and_checks": ["Plane-wave PAW DFT on slabs in the DFT code. Learned potentials proposed the structures, r²SCAN+rVV10 converged them, and any other method is a single point on those. Energies have no zero-point terms. Each member has the fastest of its searched reactions, by transition-state theory at 250 °C and 10 Pa, so the sort can change along the series. A product can fall back until its by-product leaves, or until a further step uses it up, which is assumed to take a second. An H atom that splits off an arriving molecule on a metal is assumed not to return. The layer is one packing in a small periodic cell, on an ideal slab, and a missing molecule repeats in every cell. A real layer has a range of gaps, and boundaries and dirt, and can spread aside to make room. A co-reactant can also change it, as by hydrolysing a silane's remaining ligands. So these numbers don't say whether a real film grows. No barrier in a layer has been checked against a measurement. Forty cases on layers were searched again, from another seed and with twice the effort. In r²SCAN+rVV10, 76 bound states moved by 0.06 eV on average (5% of the binding), and three were lower by 0.2 to 0.9 eV. 126 reactions' tops moved by 0.15 eV (13% of their mean distance from the gas's level): 12 were lower by 0.2 to 1.3 eV, and 14 higher by 0.2 to 1.0. So the fastest rate at 250 °C moved over a hundredfold on 17 of 75 faces. Both searches share their potentials and their rules for sites, and can miss the same path. These are calculated steps on ideal slabs, and no forecast of whether or where a film grows, even where the methods agree. A rule that we built on such steps called 22 of 50 published cases of selective deposition rightly (44%), where always saying “no selectivity” gets 25."], "members": [{"member": "amorphous TiO₂ with 4.1 OH per nm²", "r²SCAN+rVV10": -1.94, "rev-vdW-DF2": -1.63, "optB88-vdW": -1.97, "HSE06-D3(BJ)": -2.31}, {"member": "bare Ru(0001)", "r²SCAN+rVV10": -3.43, "rev-vdW-DF2": -2.9, "optB88-vdW": -2.93}, {"member": "bare TiN(100)", "r²SCAN+rVV10": -2.74, "rev-vdW-DF2": -2.37, "optB88-vdW": -2.59}], "agreement": {"margin": 0.1, "all methods": {"on_each_member's_sign": {"agree": 3, "disagree": 0}, "on_each_pair's_order": {"agree": 3, "disagree": 0}}, "rev-vdW-DF2 against r²SCAN+rVV10": {"on_each_member's_sign": {"agree": 3, "disagree": 0}, "on_each_pair's_order": {"agree": 3, "disagree": 0}, "mean_difference": 0.403, "mean_absolute_difference_as_percent_of_the_mean_size": 14.9, "mean_absolute_difference_in_changes_between_members_as_percent_of_their_mean_size": 14.8}, "optB88-vdW against r²SCAN+rVV10": {"on_each_member's_sign": {"agree": 3, "disagree": 0}, "on_each_pair's_order": {"agree": 3, "disagree": 0}, "mean_difference": 0.207, "mean_absolute_difference_as_percent_of_the_mean_size": 8.4, "mean_absolute_difference_in_changes_between_members_as_percent_of_their_mean_size": 35.6}}}, {"quantity": "the energy of the fastest reaction's top on the layer with one molecule missing, from the reactants, in eV", "methods_and_checks": ["Plane-wave PAW DFT on slabs in the DFT code. Learned potentials proposed the structures, r²SCAN+rVV10 converged them, and any other method is a single point on those. Energies have no zero-point terms. Each member has the fastest of its searched reactions, by transition-state theory at 250 °C and 10 Pa, so the sort can change along the series. A product can fall back until its by-product leaves, or until a further step uses it up, which is assumed to take a second. An H atom that splits off an arriving molecule on a metal is assumed not to return. The layer is one packing in a small periodic cell, on an ideal slab, and a missing molecule repeats in every cell. A real layer has a range of gaps, and boundaries and dirt, and can spread aside to make room. A co-reactant can also change it, as by hydrolysing a silane's remaining ligands. So these numbers don't say whether a real film grows. No barrier in a layer has been checked against a measurement. Forty cases on layers were searched again, from another seed and with twice the effort. In r²SCAN+rVV10, 76 bound states moved by 0.06 eV on average (5% of the binding), and three were lower by 0.2 to 0.9 eV. 126 reactions' tops moved by 0.15 eV (13% of their mean distance from the gas's level): 12 were lower by 0.2 to 1.3 eV, and 14 higher by 0.2 to 1.0. So the fastest rate at 250 °C moved over a hundredfold on 17 of 75 faces. Both searches share their potentials and their rules for sites, and can miss the same path. These are calculated steps on ideal slabs, and no forecast of whether or where a film grows, even where the methods agree. A rule that we built on such steps called 22 of 50 published cases of selective deposition rightly (44%), where always saying “no selectivity” gets 25."], "members": [{"member": "amorphous TiO₂ with 4.1 OH per nm²", "note": "O–H* + TiCl₄ → O–TiCl₃* + HCl. Somewhere on its path other bonds changed too, or an inhibitor was pushed up.", "r²SCAN+rVV10": -0.96, "rev-vdW-DF2": -0.79, "optB88-vdW": -1.02, "HSE06-D3(BJ)": -1.17}, {"member": "bare Ru(0001)", "note": "TiCl₄ → its products* (Ti–Cl parted). It's taken to have no barrier, which DFT didn't test."}, {"member": "bare TiN(100)", "note": "[C₆H₅N]H* + TiCl₄ → [C₆H₅N]TiCl₃* + HCl, where the inhibitor's group is in square brackets. Its top is a constrained structure, and no saddle.", "r²SCAN+rVV10": -0.15, "rev-vdW-DF2": 0.09, "optB88-vdW": -0.26}], "agreement": {"margin": 0.1, "all methods": {"on_each_member's_sign": {"agree": 1, "disagree": 0, "too_close_to_tell": 1}, "on_each_pair's_order": {"agree": 1, "disagree": 0}}, "rev-vdW-DF2 against r²SCAN+rVV10": {"on_each_member's_sign": {"agree": 1, "disagree": 0, "too_close_to_tell": 1}, "on_each_pair's_order": {"agree": 1, "disagree": 0}, "mean_difference": 0.205, "mean_absolute_difference_as_percent_of_the_mean_size": 36.9, "mean_absolute_difference_in_changes_between_members_as_percent_of_their_mean_size": 8.6}, "optB88-vdW against r²SCAN+rVV10": {"on_each_member's_sign": {"agree": 2, "disagree": 0}, "on_each_pair's_order": {"agree": 1, "disagree": 0}, "mean_difference": -0.085, "mean_absolute_difference_as_percent_of_the_mean_size": 15.3, "mean_absolute_difference_in_changes_between_members_as_percent_of_their_mean_size": 6.2}}}]}